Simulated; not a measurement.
{"material": "I4/mmm MoSi₂(110) on P6₃/mmc Al₅C₃N(0001)", "family": "metals on semiconductors and insulators", "design": {"substrate": "Al5C3N", "film": "MoSi2", "fit": 1}, "method": "One abrupt interface between two stoichiometric slabs in vacuum, at 0 K, with the film strained to the substrate. Indices are on the axes of each space group's standard setting. Each crystal was relaxed beforehand in r²SCAN+rVV10 in VASP. The learned potential PET-MAD ranked its faces and endings, and with D3 chose the arrangement, and but for magnetic metals and some other magnets set the film's thinning and inner displacements and each slab's far face, which DFT holds as they are. r²SCAN+rVV10 in our DFT code (PAW, 480 eV, dipole correction) relaxed up to 6 Å on each side of the interface, and the same atoms of each slab alone, for up to three pairs of endings. The values are those of the pair with the highest work of separation less the cost of its two cuts, which is the potential's less what the bare slabs gain in DFT. Band edges are those of the unstrained bulk crystals in HSE06, plus any spin–orbit shift from r²SCAN in VASP, lined up by the atoms' potentials in each slab's middle, and followed to the interface along any field there.", "check_against_measurements": {"summary": "The barriers were compared with published measurements on 249 pairs, whatever face was measured and with a pair's two barriers related by its measured gap, and were 0.45 eV off for electrons and 0.53 for holes (root mean square), with the largest misses on wide gaps. Their differences between two substrates under one metal beat predicting none, though for electrons only narrowly without the gaps of over 5 eV, but those between two metals on one substrate didn't: they were 0.44 eV off against 0.38, though 70% of those measured at 0.2 eV or more had the right sign. The works were compared with those of 62 pairs, mostly from liquid drops on ceramics or glass and then raised by 28% (the median by which the solid metals' calculated surface energies exceed their liquids' measured surface tensions), and were 0.76 J/m² too high on average, most of all on nitrides, SiC and diamond, and their differences were worse than predicting none (1.04 against 0.54 J/m²). The dipole is unchecked. Where two metals' barriers were calculated to differ by 0.65 eV or more, the measured difference was typically a third of that, so a ranking of metals is the calculation's, and may not hold in real contacts. The 25 electron barriers that were calculated at 0.6 eV or less, with 1.5 eV or more for holes, were 0.5 eV too low on average. About a fifth of the library was added after this comparison: most of its magnets, ordered alloys and semimetals, every crystal of over 24 atoms, and those with Pr, Nd or a noble gas. Eleven electron barriers with those metals, seven of them Cr's, were then 0.77 eV off, or 0.43 without Cr on BN, which was 2.2 eV too low. Three more were stopped unfinished.", "properties": {"electron barrier": {"bar": "missed, with an error in a change of substrate of 0.63 eV, against a bar of 0.40 and 1.31 for predicting no change", "least_change_taken_as_resolved": "0.65 eV"}, "hole barrier": {"bar": "missed, with an error in a change of substrate of 0.80 eV, against a bar of 0.40 and 1.71 for predicting no change", "least_change_taken_as_resolved": "0.8 eV"}}, "failed": {"a barrier's change between two metals on one substrate": "an error of 0.44 eV, against a bar of 0.40 and 0.38 for predicting no change", "work of separation": "an error in a change of 1.04 J/m², against a bar of 0.45 and 0.54 for predicting no change"}}, "known_limit": "Against measurements of liquid metals on crystals with a gap, this method's works of separation did worse than predicting no change. They are those of ideal, clean faces, and can be many times the measured ones, above all on diamond, SiC and nitrides.", "warnings": ["Nothing tests how far the two crystals would react in time, or whether this interface could be grown. Other faces, endings or oxygen contents can give very different values."], "substrate": {"formula": "Al5C3N", "space_group": "P6_3/mmc", "lattice_lengths_A": [3.322, 3.322, 20.757], "face": "(0001)", "cells_in_the_ending": 1, "outer_planes_before_relaxing": "AlC, Al at 2.2 Å", "on_the_relaxed_bare_face": "each element's outermost atom lies at a depth of 0.0 Å for Al, 0.2 Å for C and 8.4 Å for N", "hse06_gap_eV": 2.3, "r2scan_rvv10_gap_without_spin_orbit_coupling_eV": 1.8, "spin_orbit_coupling_included": false, "bare_ionisation_energy_eV": 4.83, "bare_electron_affinity_eV": 2.53}, "film": {"formula": "MoSi2", "space_group": "I4/mmm", "lattice_lengths_A": [3.198, 3.198, 7.817], "face": "(110)", "cells_in_the_ending": 1, "outer_planes_before_relaxing": "MoSi₂, MoSi₂ at 2.3 Å", "on_the_relaxed_bare_face": "each element's outermost atom lies at a depth of 0.0 Å for Si and 0.1 Å for Mo", "note": "The lattice lengths are the unstrained crystal's, and the bare levels the strained film's.", "bare_work_function_eV": 4.14}, "fit": "4 cells of MoSi₂(110) on 7 of Al₅C₃N(0001), with [1-1-1] along [5-4-10], in 66.9 Å² and 198 atoms; the film is strained by −2.6% and −2.8% in the plane and +0.7% along its normal", "values": {"electron_barrier_eV": 0.71, "hole_barrier_eV": 1.6, "work_of_separation_J_per_m2": 1.23, "shortest_distance_across_A": 1.99, "interface_dipole_eV": 0.91}, "standard_errors": {}, "definitions": {"electron_barrier_eV": "The substrate's conduction edge less the Fermi level.", "hole_barrier_eV": "The Fermi level less the substrate's valence edge.", "work_of_separation_J_per_m2": "The energy to part the interface into two relaxed slabs, with the film still strained.", "shortest_distance_across_A": "The shortest distance between an atom of the substrate and one of the film.", "interface_dipole_eV": "How far joining raises the film's levels against the substrate's, from where a common vacuum level puts them."}, "search": ["the learned potential PET-MAD, with D3's dispersion, relaxed 32 placings of 2 pairs of endings, and has a work of separation of 1.53 J/m² for this one", "Al₅C₃N ends, before relaxing and in one cell of its face, in AlC, Al at 2.2 Å", "MoSi₂ ends, before relaxing and in one cell of its face, in MoSi₂, MoSi₂ at 2.3 Å"], "other_endings": ["in the same DFT with Al₅C₃N ending in AlN, AlC at 2.1 Å, which ranks 0.48 J/m² behind: electron barrier 0.54 eV, hole barrier 1.76 eV, dipole +0.63 eV and work of separation 0.75 J/m², with a bare ionisation energy of 5.27 eV for Al₅C₃N and Si–N nearest across (its joined cell's furthest atom, of Si, moved 0.68 Å)"], "bonding": "shortest distance across 1.99 Å (Si–C, the film's atom first); contacts within 1.17 times their covalent radii and 0.7 Å of both atoms' shortest: Si–C 1.5 per nm² at 1.99 Å, Si–Al 7.5 per nm² at 2.61–2.71 Å, Mo–Al 9.0 per nm² at 2.71–3.17 Å", "structure": {"cell_A": [[-1.661, 8.631, 0.0], [-6.645, -5.754, 0.0], [0.0, 0.0, 46.08]], "symbols": "Al N Al C Al C Al C Al Al N Al C Al C Al C Al Al N Al C Al C Al C Al Al N Al C Al C Al C Al Al N Al C Al C Al C Al Al N Al C Al C Al C Al Al N Al C Al C Al C Al Al N Al C Al C Al C Al Al N Al C Al C Al C Al Al N Al C Al C Al C Al Al N Al C Al C Al C Al Al N Al C Al C Al C Al Al N Al C Al C Al C Al Al N Al C Al C Al C Al Mo Si Si Mo Si Si Mo Si Si Mo Si Si Mo Si Si Mo Si Si Mo Si Si Mo Si Si Mo Si Si Mo Si Si Mo Si Si Mo Si Si Mo Si Si Mo Si Si Mo Si Si Mo Si Si Mo Si Si Mo Si Si Mo Si Si Mo Si Si Mo Si Si Mo Si Si Mo Si Si Mo Si Si", "substrate_atoms": 126, "positions_from_the_learned_potential_A": [[-3.32, -1.92, 6.85], [-4.98, -2.88, 6.71], [-4.98, -2.88, 8.74], [-3.32, -1.92, 9.06], [-3.32, -1.92, 10.97], [-4.98, -2.88, 11.96], [-4.98, -0.96, 12.95], [-4.98, -0.96, 14.87], [-4.98, -2.88, 15.16], [-4.98, -0.96, 17.15], [-4.98, -2.88, 17.15], [-4.98, -2.88, 19.14], [-4.98, -0.96, 19.43], [-4.99, -0.96, 21.35], [-5.0, -2.86, 22.31], [-3.31, -1.95, 23.27], [-3.32, -1.96, 25.16], [-4.97, -2.89, 25.58], [-4.98, 0.96, 6.85], [-6.64, -0.0, 6.71], [-6.64, -0.0, 8.74], [-4.98, 0.96, 9.06], [-4.98, 0.96, 10.97], [-6.64, 0.0, 11.96], [-6.64, 1.92, 12.95], [-6.64, 1.92, 14.87], [-6.64, 0.0, 15.16], [-6.64, 1.92, 17.15], [-6.64, 0.0, 17.15], [-6.64, 0.0, 19.14], [-6.64, 1.92, 19.43], [-6.64, 1.91, 21.36], [-6.65, 0.0, 22.42], [-4.97, 0.96, 23.38], [-4.96, 0.95, 25.35], [-6.64, -0.01, 25.6], [-1.66, 0.96, 6.85], [-3.32, -0.0, 6.71], [-3.32, -0.0, 8.74], [-1.66, 0.96, 9.06], [-1.66, 0.96, 10.97], [-3.32, 0.0, 11.96], [-3.32, 1.92, 12.95], [-3.32, 1.92, 14.87], [-3.32, 0.0, 15.16], [-3.32, 1.92, 17.15], [-3.32, 0.0, 17.15], [-3.32, 0.0, 19.14], [-3.32, 1.92, 19.43], [-3.33, 1.9, 21.34], [-3.32, 0.01, 22.36], [-1.66, 0.96, 23.33], [-1.66, 0.95, 25.28], [-3.34, -0.1, 25.49], [-3.32, 3.83, 6.85], [-4.98, 2.87, 6.71], [-4.98, 2.87, 8.74], [-3.32, 3.83, 9.06], [-3.32, 3.84, 10.97], [-4.98, 2.88, 11.96], [-4.98, 4.8, 12.95], [-4.98, 4.8, 14.87], [-4.98, 2.88, 15.16], [-4.98, 4.8, 17.15], [-4.98, 2.88, 17.15], [-4.98, 2.88, 19.14], [-4.98, 4.8, 19.43], [-4.98, 4.79, 21.32], [-4.99, 2.86, 22.32], [-3.35, 3.85, 23.27], [-3.37, 3.86, 25.16], [-4.98, 2.9, 25.59], [-6.64, 3.83, 6.85], [-8.3, 2.87, 6.71], [-8.3, 2.87, 8.74], [-6.64, 3.83, 9.06], [-6.64, 3.84, 10.97], [0.0, 0.0, 11.96], [-6.64, -3.84, 12.95], [-6.64, -3.84, 14.87], [0.0, 0.0, 15.16], [-6.64, -3.84, 17.15], [0.0, 0.0, 17.15], [0.0, 0.0, 19.14], [-6.64, -3.84, 19.43], [-6.66, -3.82, 21.34], [-0.01, 0.0, 22.36], [-6.62, 3.86, 23.27], [-6.61, 3.87, 25.17], [-8.22, 2.92, 25.52], [-6.64, -1.92, 6.85], [-1.66, 2.87, 6.71], [-1.66, 2.87, 8.74], [-6.64, -1.92, 9.06], [-6.64, -1.92, 10.97], [-1.66, 2.88, 11.96], [-1.66, 4.8, 12.95], [-1.66, 4.8, 14.87], [-1.66, 2.88, 15.16], [-1.66, 4.8, 17.15], [-1.66, 2.88, 17.15], [-1.66, 2.88, 19.14], [-1.66, 4.8, 19.43], [-1.65, 4.81, 21.35], [-1.66, 2.87, 22.36], [-6.66, -1.94, 23.38], [-6.67, -1.94, 25.35], [-1.75, 2.93, 25.51], [-1.66, 6.71, 6.85], [-3.32, 5.75, 6.71], [-3.32, 5.75, 8.74], [-1.66, 6.71, 9.06], [-1.66, 6.71, 10.97], [-3.32, 5.75, 11.96], [-1.66, -0.96, 12.95], [-1.66, -0.96, 14.87], [-3.32, 5.75, 15.16], [-1.66, -0.96, 17.15], [-3.32, 5.75, 17.15], [-3.32, 5.75, 19.14], [-1.66, -0.96, 19.43], [-1.64, -0.96, 21.34], [-3.31, 5.76, 22.31], [-1.68, 6.73, 23.39], [-1.66, 6.74, 25.36], [-3.35, 5.76, 25.62], [-6.69, 3.32, 39.27], [-6.7, -3.38, 39.37], [-5.02, 1.39, 39.37], [-1.71, 7.63, 37.06], [-5.86, 2.36, 37.11], [-5.86, -4.36, 37.1], [-6.7, 3.31, 34.82], [-6.7, -3.4, 34.82], [-5.03, 1.39, 34.82], [-1.71, 7.63, 32.55], [-5.87, 2.36, 32.57], [-5.86, -4.36, 32.57], [-6.71, 3.31, 30.3], [-6.71, -3.4, 30.27], [-5.02, 1.4, 30.29], [-1.72, 7.56, 27.99], [-5.89, 2.38, 28.1], [-5.89, -4.41, 28.07], [-5.86, -1.0, 39.27], [-7.53, 0.94, 39.37], [-4.18, -2.93, 39.37], [-0.88, 3.32, 37.06], [-5.03, -1.96, 37.11], [-6.69, -0.04, 37.1], [-5.87, -1.0, 34.82], [-7.53, 0.92, 34.82], [-4.2, -2.92, 34.82], [-0.88, 3.32, 32.56], [-5.03, -1.96, 32.57], [-6.69, -0.04, 32.58], [-5.85, -0.99, 30.32], [-7.54, 0.93, 30.31], [-4.19, -2.93, 30.31], [-0.81, 3.32, 28.03], [-4.97, -1.93, 28.14], [-6.69, -0.04, 28.19], [-3.37, 6.2, 39.27], [-3.38, -0.5, 39.37], [-1.69, 4.26, 39.37], [-5.03, 4.75, 37.06], [-2.54, 5.24, 37.11], [-2.54, -1.48, 37.1], [-3.37, 6.19, 34.82], [-3.38, -0.52, 34.82], [-1.71, 4.27, 34.82], [-5.04, 4.76, 32.56], [-2.55, 5.24, 32.56], [-2.54, -1.48, 32.56], [-3.37, 6.2, 30.29], [-3.36, -0.49, 30.27], [-1.7, 4.26, 30.29], [-5.03, 4.76, 28.11], [-2.55, 5.19, 28.12], [-2.54, -1.44, 28.03], [-2.54, 1.88, 39.27], [-4.21, 3.81, 39.37], [-0.86, -0.05, 39.37], [-4.2, 0.44, 37.06], [-1.71, 0.92, 37.11], [-3.37, 2.83, 37.1], [-2.54, 1.88, 34.82], [-4.21, 3.8, 34.82], [-0.88, -0.05, 34.82], [-4.2, 0.44, 32.56], [-1.71, 0.92, 32.55], [-3.36, 2.83, 32.55], [-2.55, 1.89, 30.32], [-4.2, 3.8, 30.29], [-0.9, -0.02, 30.2], [-4.23, 0.49, 28.0], [-1.71, 0.96, 27.25], [-3.29, 2.83, 28.06]], "relaxed_positions_A": [[-3.32, -1.92, 6.85], [-4.98, -2.88, 6.71], [-4.98, -2.88, 8.74], [-3.32, -1.92, 9.06], [-3.32, -1.92, 10.97], [-4.98, -2.88, 11.96], [-4.98, -0.96, 12.95], [-4.98, -0.96, 14.87], [-4.98, -2.88, 15.16], [-4.98, -0.96, 17.15], [-4.98, -2.88, 17.15], [-4.98, -2.88, 19.14], [-4.98, -0.96, 19.43], [-5.0, -0.96, 21.36], [-5.0, -2.87, 22.31], [-3.31, -1.94, 23.28], [-3.32, -1.96, 25.18], [-4.97, -2.9, 25.56], [-4.98, 0.96, 6.85], [-6.64, -0.0, 6.71], [-6.64, -0.0, 8.74], [-4.98, 0.96, 9.06], [-4.98, 0.96, 10.97], [-6.64, 0.0, 11.96], [-6.64, 1.92, 12.95], [-6.64, 1.92, 14.87], [-6.64, 0.0, 15.16], [-6.64, 1.92, 17.15], [-6.64, 0.0, 17.15], [-6.64, 0.0, 19.14], [-6.64, 1.92, 19.43], [-6.64, 1.9, 21.36], [-6.65, -0.0, 22.4], [-4.97, 0.95, 23.39], [-4.97, 0.95, 25.35], [-6.64, -0.03, 25.63], [-1.66, 0.96, 6.85], [-3.32, -0.0, 6.71], [-3.32, -0.0, 8.74], [-1.66, 0.96, 9.06], [-1.66, 0.96, 10.97], [-3.32, 0.0, 11.96], [-3.32, 1.92, 12.95], [-3.32, 1.92, 14.87], [-3.32, 0.0, 15.16], [-3.32, 1.92, 17.15], [-3.32, 0.0, 17.15], [-3.32, 0.0, 19.14], [-3.32, 1.92, 19.43], [-3.33, 1.89, 21.35], [-3.32, 0.01, 22.36], [-1.66, 0.95, 23.37], [-1.66, 0.93, 25.31], [-3.35, -0.09, 25.55], [-3.32, 3.83, 6.85], [-4.98, 2.87, 6.71], [-4.98, 2.87, 8.74], [-3.32, 3.83, 9.06], [-3.32, 3.84, 10.97], [-4.98, 2.88, 11.96], [-4.98, 4.8, 12.95], [-4.98, 4.8, 14.87], [-4.98, 2.88, 15.16], [-4.98, 4.8, 17.15], [-4.98, 2.88, 17.15], [-4.98, 2.88, 19.14], [-4.98, 4.8, 19.43], [-4.98, 4.79, 21.33], [-4.99, 2.86, 22.32], [-3.35, 3.83, 23.29], [-3.37, 3.84, 25.19], [-5.0, 2.91, 25.6], [-6.64, 3.83, 6.85], [-8.3, 2.87, 6.71], [-8.3, 2.87, 8.74], [-6.64, 3.83, 9.06], [-6.64, 3.84, 10.97], [0.0, 0.0, 11.96], [-6.64, -3.84, 12.95], [-6.64, -3.84, 14.87], [0.0, 0.0, 15.16], [-6.64, -3.84, 17.15], [0.0, 0.0, 17.15], [0.0, 0.0, 19.14], [-6.64, -3.84, 19.43], [-6.67, -3.82, 21.35], [-0.01, -0.01, 22.35], [-6.64, 3.85, 23.27], [-6.63, 3.86, 25.16], [-8.22, 2.89, 25.56], [-6.64, -1.92, 6.85], [-1.66, 2.87, 6.71], [-1.66, 2.87, 8.74], [-6.64, -1.92, 9.06], [-6.64, -1.92, 10.97], [-1.66, 2.88, 11.96], [-1.66, 4.8, 12.95], [-1.66, 4.8, 14.87], [-1.66, 2.88, 15.16], [-1.66, 4.8, 17.15], [-1.66, 2.88, 17.15], [-1.66, 2.88, 19.14], [-1.66, 4.8, 19.43], [-1.66, 4.8, 21.36], [-1.66, 2.86, 22.35], [-6.67, -1.94, 23.38], [-6.67, -1.96, 25.33], [-1.74, 2.91, 25.56], [-1.66, 6.71, 6.85], [-3.32, 5.75, 6.71], [-3.32, 5.75, 8.74], [-1.66, 6.71, 9.06], [-1.66, 6.71, 10.97], [-3.32, 5.75, 11.96], [-1.66, -0.96, 12.95], [-1.66, -0.96, 14.87], [-3.32, 5.75, 15.16], [-1.66, -0.96, 17.15], [-3.32, 5.75, 17.15], [-3.32, 5.75, 19.14], [-1.66, -0.96, 19.43], [-1.64, -0.95, 21.35], [-3.31, 5.76, 22.32], [-1.67, 6.72, 23.4], [-1.66, 6.71, 25.35], [-3.35, 5.74, 25.63], [-6.68, 3.34, 39.35], [-6.69, -3.36, 39.44], [-5.0, 1.41, 39.45], [-1.7, 7.65, 37.14], [-5.85, 2.38, 37.18], [-5.85, -4.34, 37.18], [-6.68, 3.33, 34.9], [-6.69, -3.38, 34.9], [-5.02, 1.41, 34.9], [-1.71, 7.65, 32.61], [-5.86, 2.38, 32.62], [-5.86, -4.34, 32.62], [-6.7, 3.33, 30.35], [-6.71, -3.39, 30.3], [-5.01, 1.42, 30.33], [-1.71, 7.58, 28.06], [-5.89, 2.41, 28.13], [-5.88, -4.4, 28.07], [-5.85, -0.98, 39.35], [-7.52, 0.96, 39.44], [-4.17, -2.91, 39.45], [-0.87, 3.33, 37.14], [-5.02, -1.94, 37.18], [-6.68, -0.02, 37.18], [-5.85, -0.98, 34.9], [-7.52, 0.94, 34.9], [-4.19, -2.9, 34.9], [-0.87, 3.34, 32.62], [-5.03, -1.94, 32.64], [-6.68, -0.02, 32.63], [-5.84, -0.98, 30.37], [-7.54, 0.95, 30.36], [-4.19, -2.91, 30.35], [-0.8, 3.34, 28.07], [-4.95, -1.91, 28.16], [-6.68, -0.03, 28.24], [-3.35, 6.22, 39.35], [-3.37, -0.48, 39.44], [-1.68, 4.28, 39.45], [-5.02, 4.77, 37.14], [-2.53, 5.25, 37.18], [-2.53, -1.46, 37.18], [-3.36, 6.21, 34.9], [-3.36, -0.5, 34.9], [-1.7, 4.29, 34.9], [-5.02, 4.77, 32.61], [-2.54, 5.26, 32.62], [-2.53, -1.46, 32.62], [-3.37, 6.21, 30.34], [-3.35, -0.47, 30.3], [-1.68, 4.27, 30.34], [-5.02, 4.78, 28.12], [-2.56, 5.2, 28.16], [-2.53, -1.44, 28.04], [-2.52, 1.9, 39.35], [-4.2, 3.83, 39.44], [-0.85, -0.03, 39.45], [-4.19, 0.46, 37.14], [-1.7, 0.94, 37.18], [-3.36, 2.85, 37.18], [-2.53, 1.89, 34.9], [-4.2, 3.82, 34.9], [-0.87, -0.03, 34.9], [-4.19, 0.45, 32.62], [-1.71, 0.94, 32.61], [-3.35, 2.85, 32.59], [-2.54, 1.91, 30.36], [-4.2, 3.81, 30.32], [-0.89, -0.02, 30.26], [-4.23, 0.5, 28.05], [-1.69, 0.95, 27.3], [-3.26, 2.82, 28.05]], "largest_force_eV_per_A": 0.035}, "run_times": ["structure search with the learned potential PET-MAD and D3 (198 atoms): 505 s on 16 vCPUs (AMD EPYC).", "r²SCAN+rVV10 potentials and edges of a bulk crystal in our DFT code (18 atoms): 10 s on 16 vCPUs (AMD EPYC).", "HSE06 band edges of a bulk crystal in our DFT code (18 atoms): 8 s on 16 vCPUs (AMD EPYC).", "r²SCAN+rVV10 relaxation of a slab in our DFT code, 5 runs (72 to 198 atoms): 35 to 409 s each on 16 vCPUs (AMD EPYC).", "r²SCAN+rVV10 single point of a slab in our DFT code, 5 runs (72 to 198 atoms): 58 to 319 s each on 16 vCPUs (AMD EPYC)."]}